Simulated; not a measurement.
{"material": "amorphous Ge₃₇As₁₇Se₄₆", "family": "chalcogenide glasses", "design": {"Ge": 37, "As": 17, "Sb": 0, "Si": 0, "Ga": 0, "chalcogens": {"Se": 100}}, "nominal_atomic_percent": {"Ge": 37, "As": 17, "Se": 46.0}, "method": "One small cell of this glass, which a learned potential quenched from the melt. r²SCAN-D3 in the DFT code relaxed the atoms without spin, in a cell whose volume the potential had set, and HSE06 was run on the result. A gap lies between a cell's highest filled and lowest empty levels at Γ. The gap without tail states leaves about four orbitals per hundred atoms out of each band. The formation energy is from the elements' crystals, with no correction. The quench is many orders of magnitude faster than any real melt's, and the glass has no hydrogen or pores, so a deposited film may be denser or lighter. This composition may crystallise or unmix when it is really melted. In tests r²SCAN-D3 lowered the potential's resting cells by 20 to 75 meV/atom, so the potential's structures are approximate.", "check_against_measurements": "None of these values has been checked against measurements.", "atoms_in_the_cell": {"As": 14, "Ge": 30, "Se": 37}, "shows_crystalline_order": false, "formation_energy_ev_per_atom": -0.077, "r2scan_gap_ev": 0.784, "r2scan_gap_without_tail_states_ev": 1.535, "hse06_gap_ev": 1.109, "hse06_gap_without_tail_states_ev": 1.949, "relaxation": {"converged": true, "steps": 23, "energy_change_ev": -2.613, "largest_force_left_ev_per_angstrom": 0.044}, "structure_from_the_learned_potential": {"cubic_cell_side_angstrom": 13.105, "positions_angstrom": {"As": [[7.037, 6.758, 10.535], [4.101, 10.39, 0.581], [0.167, 12.493, 0.019], [11.815, 11.932, 11.12], [2.62, 2.394, 1.925], [5.48, 8.689, 10.261], [9.902, 8.853, 12.906], [5.269, 8.951, 7.815], [10.017, 9.761, 2.158], [0.962, 1.256, 11.71], [3.735, 4.624, 1.925], [10.274, 4.768, 7.01], [7.622, 6.336, 0.922], [5.705, 5.945, 12.503]], "Ge": [[3.057, 0.934, 5.474], [12.926, 12.817, 6.591], [4.453, 10.66, 4.564], [1.811, 10.68, 12.725], [12.723, 6.17, 3.385], [6.981, 3.466, 7.893], [3.879, 2.432, 9.669], [6.69, 3.486, 5.342], [2.363, 1.934, 7.723], [7.301, 9.848, 6.617], [6.883, 0.371, 11.998], [1.817, 3.219, 4.216], [10.154, 8.106, 5.356], [10.815, 1.955, 12.918], [5.902, 5.48, 8.783], [9.395, 12.016, 1.268], [9.519, 12.663, 4.94], [3.385, 1.871, 12.156], [10.01, 10.603, 8.557], [3.371, 7.386, 10.402], [6.589, 1.454, 2.548], [8.963, 6.38, 3.992], [9.709, 11.188, 12.109], [0.337, 9.332, 10.002], [7.797, 3.584, 1.177], [4.196, 1.047, 3.189], [2.792, 9.855, 7.294], [12.087, 3.257, 6.258], [10.905, 10.424, 4.949], [2.568, 7.426, 12.779]], "Se": [[2.307, 10.751, 10.419], [5.96, 3.561, 12.599], [6.02, 1.59, 9.009], [10.635, 0.888, 10.765], [12.991, 2.896, 13.058], [5.471, 6.777, 6.829], [8.369, 11.968, 7.127], [1.707, 7.63, 8.691], [9.236, 3.333, 8.64], [10.512, 0.868, 1.953], [4.361, 12.138, 6.466], [7.261, 1.085, 4.85], [4.486, 12.849, 11.871], [7.039, 12.39, 1.412], [3.744, 4.958, 9.665], [2.887, 8.947, 5.0], [12.228, 10.27, 2.962], [2.805, 5.437, 4.022], [3.512, 11.797, 2.567], [6.735, 9.917, 4.303], [10.497, 6.314, 2.185], [3.754, 8.252, 1.605], [7.755, 11.397, 10.815], [0.462, 8.634, 12.727], [12.458, 3.512, 3.866], [6.709, 6.404, 3.131], [12.278, 10.536, 7.025], [0.958, 0.231, 8.57], [9.431, 3.775, 12.484], [7.592, 8.805, 0.45], [9.079, 8.358, 7.527], [12.249, 6.997, 5.689], [1.044, 3.912, 7.28], [1.989, 5.235, 0.341], [1.056, 12.914, 4.616], [10.947, 1.041, 6.555], [9.132, 4.079, 4.899]]}}, "structure_relaxed_by_dft": {"cubic_cell_side_angstrom": 13.105, "positions_angstrom": {"As": [[6.993, 6.77, 10.593], [4.143, 10.641, 0.484], [0.154, 12.598, 13.084], [11.776, 12.024, 11.098], [2.489, 2.444, 1.741], [5.58, 8.737, 10.213], [9.752, 8.834, 12.983], [5.429, 8.938, 7.761], [9.941, 9.731, 2.179], [0.819, 1.283, 11.518], [3.619, 4.681, 1.849], [10.165, 4.591, 7.085], [7.494, 6.545, 1.058], [5.578, 6.056, 12.58]], "Ge": [[3.028, 1.114, 5.165], [13.062, 12.774, 6.467], [4.79, 10.855, 4.464], [1.823, 10.86, 12.638], [12.753, 6.087, 3.4], [6.846, 3.321, 7.859], [3.719, 2.464, 9.761], [6.486, 3.592, 5.318], [2.528, 1.875, 7.615], [7.678, 9.29, 6.517], [6.896, 0.49, 11.904], [1.738, 3.142, 4.169], [10.425, 7.845, 5.764], [10.775, 2.062, 13.076], [5.895, 5.373, 8.875], [9.443, 12.03, 1.246], [8.915, 12.056, 4.738], [3.135, 2.04, 12.199], [10.358, 10.564, 8.526], [3.187, 8.079, 10.533], [6.739, 1.476, 2.39], [8.971, 6.481, 4.209], [9.694, 11.158, 12.087], [0.118, 9.123, 10.184], [7.498, 3.775, 1.313], [4.258, 1.188, 2.821], [3.106, 10.115, 7.071], [11.994, 3.133, 6.185], [10.774, 10.16, 4.905], [2.565, 7.564, 12.89]], "Se": [[2.346, 10.431, 10.308], [5.902, 3.679, 12.532], [5.876, 1.539, 9.116], [10.395, 0.933, 11.037], [12.912, 3.037, 12.86], [5.549, 6.697, 6.891], [8.422, 11.617, 7.189], [1.344, 7.23, 9.275], [9.121, 3.047, 8.556], [10.526, 0.879, 2.034], [4.544, 12.178, 6.397], [7.056, 1.228, 4.78], [4.374, 13.016, 11.952], [7.053, 12.402, 1.278], [3.716, 4.877, 9.62], [3.399, 9.028, 4.843], [12.204, 10.009, 2.97], [2.828, 5.291, 4.056], [3.544, 11.92, 2.525], [7.019, 10.268, 4.028], [10.469, 6.384, 2.419], [3.841, 8.41, 1.572], [7.724, 11.462, 10.802], [0.471, 8.839, 12.944], [12.396, 3.432, 3.807], [6.718, 6.752, 3.345], [12.359, 10.493, 6.813], [1.242, 0.002, 8.38], [9.397, 3.892, 12.87], [7.4, 8.939, 0.375], [9.896, 8.135, 8.123], [12.489, 6.683, 5.797], [0.997, 3.73, 7.135], [1.904, 5.361, 0.227], [1.151, 12.793, 4.456], [11.078, 0.934, 6.531], [8.949, 4.135, 4.979]]}}, "run_times": ["a learned potential's quench at 0.5 K/ps in LAMMPS, 4 melts to a run, 4 runs (400 atoms): 6,280 to 6,786 s each on 4 vCPUs (AMD EPYC).", "a learned potential's quench of 6 small cells in LAMMPS (81 atoms): 283 s on 4 vCPUs (AMD EPYC).", "r²SCAN-D3 relaxation, 6 runs (81 to 83 atoms): 111 to 457 s each on 16 vCPUs (AMD EPYC, Intel Xeon).", "r²SCAN-D3 single point, 6 runs (81 to 83 atoms): 11 to 26 s each on 16 vCPUs (AMD EPYC, Intel Xeon).", "HSE06 single point, 6 runs (81 to 83 atoms): 32 to 106 s each on 16 vCPUs (AMD EPYC, Intel Xeon)."]}